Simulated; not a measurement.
{"formula": "LaBe3P3", "space_group": "Pnma", "property": "orbital make-up of the electronic states", "method": {"name": "r²SCAN, with Löwdin's projections of the states", "program": "our DFT code", "known_error": "In our tests on 61 crystals, our DFT code and VASP agreed within 0.05 eV on a centre and 1 point on a share nine times in ten, but another choice of orbitals often changes a share by 10 to 60% of itself, and typically moves a centre by 0.1 eV, or by 0.3 for an early metal's d and 0.7 for a metal's p."}, "notes": ["Our DFT code projects the states on free atoms' orbitals, made orthogonal by Löwdin's method, and our own script averages over energy, so counts and shares are approximate.", "A shell's centre is the mean energy of the middle 80% of its filled states, over all its element's atoms, and its marks are the means around their 10% and 90% points. Its count includes its share of the bonds, so a formally empty shell has one too.", "Energies are from the Fermi level, and states are counted down to −12 eV, or −17 for La 5d and P 3p. A shell may have gaps between its marks, so its centre is a mean and needn't be a level. Weight in a distant band can pull a mark far out, and the centre too.", "Densities of states are of both spins, and are converged to about 5%, except beside narrow peaks and in dips. Those at the Fermi level are averaged over about 0.1 eV, so beside a steep edge they take in its tail.", "The rest of the states lies in shells that aren't named, such as most elements' outer s, or in no orbital, as between the atoms. Most metals' empty p shells aren't projected on, so their neighbours' counts and shares take in part of that weight.", "The d shell of La is wide enough to take in part of the neighbours' states, so its weight in the filled states and at the Fermi level can be too high.", "The f shell of La is empty in the free atom, so its count is mixed in from other states, and its weight in the filled states and at the Fermi level depends much on the projection."], "caution": "The crystal's structure or ground state is in some doubt; see the notes after the results.", "values": {"filled_shells": {"La 5d": {"electrons_per_atom": 1.9, "centre_eV": null, "lower_mark_eV": null, "upper_mark_eV": -1.2}, "La 4f": {"electrons_per_atom": 0.2, "centre_eV": -2.02, "lower_mark_eV": -5.3, "upper_mark_eV": -0.7}, "P 3p": {"electrons_per_atom": 3.7, "centre_eV": -3.0, "lower_mark_eV": -5.4, "upper_mark_eV": -1.1}}, "states_at_the_fermi_level_per_eV_per_atom": 0.017, "mean_states_per_eV_per_atom_in_ranges_from_the_fermi_level": {"−1.5 to 0 eV": 0.31, "−0.3 to 0 eV": 0.038, "0 to 0.3 eV": 0.027, "0 to 1.5 eV": 0.099}, "shares_at_the_fermi_level_percent": {"P 3p": 45, "La 5d": 35, "La 4f": 4, "the rest": 16}, "states_at_the_fermi_level_per_eV_per_atom_of_its_element": {"La 5d": 0.041, "La 4f": 0.005, "P 3p": 0.017}}, "structure": {"cell": {"a": 11.456, "b": 3.734, "c": 10.706}, "sites": [["La", "4c", 0.1622, 0.25, 0.061], ["Be", "4c", 0.0512, 0.25, 0.7567], ["Be", "4c", 0.2067, 0.25, 0.3559], ["Be", "4c", 0.4364, 0.25, 0.9621], ["P", "4c", 0.1265, 0.25, 0.557], ["P", "4c", 0.361, 0.25, 0.7762], ["P", "4c", 0.4007, 0.25, 0.3565]], "relaxed_in": "r²SCAN", "starting_structure": "a guess, made by putting other elements into another crystal's structure, and relaxing or resizing it with learned potentials"}, "ground_state": {"method": "r²SCAN", "program": "our DFT code", "energy_above_hull_meV_per_atom": 0, "magnetic_order": "none"}, "notes_on_the_results": {"notes": ["Part of La 5d lies far down, among the s bands, which pull its lower mark down to −9.5 eV, and can pull its centre too, which comes out at −3.65 eV, so neither is given as a value.", "Within 1.5 eV of the Fermi level the density of states, per eV and atom and averaged over about 0.1 eV, is highest (0.68) at −1.45 eV. Within 1.5 eV of the Fermi level it is lowest (0.013) at −0.05 eV.", "The remaining notes are on the crystal's structure and ground state.", "The ground state's bands, in r²SCAN, touch or overlap only slightly, and that functional can close a real gap."]}, "run_times": {"this_property": ["Our DFT code, r²SCAN single point with density of states (28 atoms, 120 k-points, 648-point k-mesh for the density of states): 57 s on 16 vCPUs (AMD EPYC)."]}}